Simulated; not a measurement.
{"material": "amorphous As₂₁Ge₇Se₇₂", "family": "chalcogenide glasses", "design": {"Ge": 7, "As": 21, "Sb": 0, "Si": 0, "Ga": 0, "chalcogens": {"Se": 100}}, "nominal_atomic_percent": {"As": 21, "Ge": 7, "Se": 72.0}, "method": "One small cell of this glass, which a learned potential quenched from the melt. r²SCAN-D3 in the DFT code relaxed the atoms without spin, in a cell whose volume the potential had set, and HSE06 was run on the result. A gap lies between a cell's highest filled and lowest empty levels at Γ. The gap without tail states leaves about four orbitals per hundred atoms out of each band. The formation energy is from the elements' crystals, with no correction. The quench is many orders of magnitude faster than any real melt's, and the glass has no hydrogen or pores, so a deposited film may be denser or lighter. This composition may crystallise or unmix when it is really melted. In tests r²SCAN-D3 lowered the potential's resting cells by 20 to 75 meV/atom, so the potential's structures are approximate.", "check_against_measurements": "None of these values has been checked against measurements.", "atoms_in_the_cell": {"As": 16, "Ge": 6, "Se": 57}, "shows_crystalline_order": false, "formation_energy_ev_per_atom": -0.04, "r2scan_gap_ev": 1.123, "r2scan_gap_without_tail_states_ev": 1.645, "hse06_gap_ev": 1.567, "hse06_gap_without_tail_states_ev": 2.199, "relaxation": {"converged": true, "steps": 16, "energy_change_ev": -2.0, "largest_force_left_ev_per_angstrom": 0.059}, "structure_from_the_learned_potential": {"cubic_cell_side_angstrom": 13.499, "positions_angstrom": {"As": [[2.455, 11.421, 6.561], [5.899, 3.593, 8.558], [12.112, 4.872, 6.266], [4.828, 11.055, 10.943], [8.289, 10.992, 3.298], [1.157, 2.008, 6.595], [10.485, 10.835, 0.646], [5.873, 2.056, 11.533], [8.124, 1.368, 6.808], [10.354, 3.992, 13.364], [11.1, 7.903, 7.611], [0.264, 3.062, 0.063], [11.884, 4.634, 9.824], [0.991, 7.509, 1.781], [5.71, 10.993, 5.376], [11.066, 13.38, 11.753]], "Ge": [[3.152, 8.37, 12.615], [1.671, 5.204, 5.454], [3.802, 2.724, 0.729], [7.853, 12.042, 12.338], [1.935, 8.631, 4.961], [6.895, 2.5, 3.608]], "Se": [[0.039, 13.333, 9.239], [3.475, 2.199, 11.948], [0.152, 13.412, 1.706], [10.004, 7.099, 11.346], [3.177, 6.683, 4.384], [0.4, 6.179, 7.205], [8.609, 8.565, 3.449], [5.717, 1.274, 9.252], [5.613, 4.451, 3.135], [10.539, 3.111, 11.109], [4.358, 0.815, 2.07], [11.473, 11.014, 11.776], [8.273, 10.034, 13.498], [8.205, 11.869, 9.983], [1.427, 6.188, 10.507], [1.899, 9.144, 7.274], [8.902, 5.951, 13.041], [2.049, 0.826, 8.523], [2.916, 10.688, 4.263], [8.143, 3.644, 7.64], [13.416, 13.197, 4.052], [13.087, 8.574, 0.103], [12.47, 13.087, 7.148], [11.607, 3.153, 7.935], [2.802, 6.031, 12.404], [13.336, 4.253, 4.242], [9.139, 3.254, 3.752], [12.469, 5.097, 0.155], [5.593, 4.317, 0.778], [5.569, 12.526, 12.716], [0.674, 3.961, 10.292], [1.701, 9.34, 11.003], [5.891, 8.668, 5.997], [6.339, 8.031, 3.786], [9.608, 0.212, 9.802], [11.074, 8.554, 1.273], [10.28, 6.416, 5.896], [9.828, 1.433, 5.027], [2.509, 11.488, 11.489], [13.405, 8.467, 3.752], [8.054, 11.523, 5.671], [2.782, 9.072, 1.358], [8.402, 6.897, 9.612], [1.952, 0.696, 4.724], [6.041, 1.567, 5.606], [5.367, 8.961, 12.049], [4.708, 11.757, 7.411], [6.361, 4.327, 10.828], [10.549, 11.689, 3.133], [1.881, 3.672, 1.758], [11.614, 9.74, 6.117], [8.971, 8.77, 8.324], [6.709, 0.869, 1.87], [10.902, 11.384, 7.642], [9.249, 0.169, 13.361], [3.042, 3.509, 6.371], [12.235, 1.758, 1.408]]}}, "structure_relaxed_by_dft": {"cubic_cell_side_angstrom": 13.499, "positions_angstrom": {"As": [[2.292, 11.471, 6.323], [5.854, 3.548, 8.67], [12.005, 4.944, 6.093], [4.87, 11.17, 10.81], [8.323, 11.193, 3.906], [1.407, 1.989, 6.727], [10.527, 10.865, 0.639], [5.848, 2.065, 11.656], [8.101, 1.501, 6.916], [10.315, 3.929, 13.157], [10.956, 7.938, 7.146], [0.236, 2.945, 0.106], [12.157, 4.767, 9.752], [1.043, 7.522, 1.57], [5.673, 10.87, 5.546], [10.982, 13.292, 11.544]], "Ge": [[3.172, 8.277, 12.344], [1.669, 5.134, 5.455], [3.742, 2.762, 0.766], [7.742, 11.998, 12.556], [1.872, 8.659, 4.775], [6.994, 2.576, 3.561]], "Se": [[0.127, 0.338, 9.412], [3.393, 2.121, 12.031], [13.428, 13.28, 1.923], [9.957, 7.353, 11.583], [3.085, 6.619, 4.274], [0.282, 6.29, 7.016], [8.634, 8.386, 4.04], [5.755, 1.206, 9.397], [5.714, 4.53, 3.078], [10.602, 3.257, 10.868], [4.382, 0.983, 2.242], [11.363, 10.973, 11.743], [8.192, 10.187, 0.49], [8.162, 11.398, 10.266], [2.164, 5.698, 10.001], [1.778, 9.145, 7.063], [8.932, 5.907, 13.067], [2.3, 0.6, 8.527], [2.921, 10.689, 4.103], [8.086, 3.75, 7.741], [13.454, 13.243, 4.244], [13.182, 8.635, 13.409], [12.263, 13.428, 7.516], [11.602, 3.359, 7.866], [2.825, 5.942, 12.288], [13.412, 3.907, 4.397], [9.204, 3.353, 3.882], [12.432, 4.993, 0.082], [5.469, 4.422, 0.756], [5.449, 12.513, 12.763], [0.867, 3.777, 10.086], [1.709, 9.372, 10.801], [5.666, 8.66, 6.468], [6.44, 7.681, 4.494], [9.319, 13.341, 9.733], [11.072, 8.504, 0.933], [10.139, 6.814, 5.171], [9.873, 1.582, 5.262], [2.51, 11.472, 11.407], [13.418, 8.567, 3.457], [7.904, 11.602, 6.225], [3.037, 8.915, 1.114], [8.978, 6.518, 9.513], [2.084, 0.696, 4.781], [6.142, 1.522, 5.521], [5.326, 8.899, 11.527], [4.48, 11.948, 7.291], [6.328, 4.323, 10.902], [10.418, 11.849, 3.521], [1.806, 3.676, 1.778], [11.481, 9.963, 5.953], [8.866, 8.449, 8.227], [6.694, 0.958, 1.837], [10.928, 11.518, 7.667], [9.259, 0.21, 13.226], [3.172, 3.611, 6.453], [12.14, 1.696, 1.444]]}}, "run_times": ["a learned potential's quench at 0.5 K/ps in LAMMPS, 4 melts to a run, 4 runs (400 atoms): 6,294 to 6,357 s each on 4 vCPUs (AMD EPYC).", "a learned potential's quench of 6 small cells in LAMMPS (79 atoms): 157 s on 4 vCPUs (Intel Xeon).", "r²SCAN-D3 relaxation, 6 runs (78 to 82 atoms): 157 to 666 s each on 16 vCPUs (AMD EPYC, Intel Xeon).", "r²SCAN-D3 single point, 6 runs (78 to 82 atoms): 8 to 12 s each on 16 vCPUs (AMD EPYC).", "HSE06 single point, 6 runs (78 to 82 atoms): 26 to 40 s each on 16 vCPUs (AMD EPYC)."]}